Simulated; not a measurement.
{"series": "Single impacts of Kr at 50 eV on monoclinic HfO₂(-111), along the normal, aimed at a point 0.1 Å from the highest atom of the first element in the host's formula", "what_changes": "the surface's ending or coverage, and with it the atoms at the aim", "about": "These values are gathered from the members' own records, and the series may have further members that aren't given here. A pair of members is compared in the methods that have both. The methods disagree on it if two put it in opposite orders, each by more than any stated margin, and it's otherwise too close to tell if one is within that margin. Signs are counted likewise. A percentage is null where the mean size is within the margin. Agreement between methods doesn't show that they're right.", "quantities": [{"quantity": "the share of its energy that the projectile takes away, in %", "methods_and_checks": ["Each value is from one trajectory of a neutral atom into a slab at rest, by Born–Oppenheimer dynamics in VASP in the functional that is named. It hasn't been checked against measurements. The periodic cells are small, which can change what leaves and the damage. Such cells were tested against much larger ones with Ar, on a learned potential. Where either cell lost an atom off its top, both lost as many in about 70%. The counts of broken bonds differed by 28% of their mean. Bonds are judged by distance."], "members": [{"member": "bare monoclinic HfO₂(-111)", "note": "In r²SCAN: The Kr is reflected, and keeps 9.03 eV (18.1% of its energy). Nothing else leaves within 467 fs. No bond is left broken or new.", "r²SCAN": 18.1}, {"member": "fluorinated monoclinic HfO₂(-111), with 18.3 F per nm²", "note": "In r²SCAN: The Kr is reflected, and keeps 4.22 eV (8.4% of its energy). Knocked off the top: F. Once relaxed, atoms of the slab that have moved by over 1 Å: 1 O and 4 F (the deepest began 1.7 Å beneath the host's top), of which 1 took a like atom's place. The furthest move is 2.60 Å. Bonds between its remaining atoms that are broken: 4 Hf–F. New ones: 5 Hf–F and 1 Hf–O (2.10 to 2.83 Å).", "r²SCAN": 8.4}]}, {"quantity": "the projectile's greatest depth beneath the top layer of Hf atoms, in Å", "methods_and_checks": ["Each value is from one trajectory of a neutral atom into a slab at rest, by Born–Oppenheimer dynamics in VASP in the functional that is named. It hasn't been checked against measurements. That layer's height is the one above which the slab at rest has about one such atom per 30 Å²."], "members": [{"member": "bare monoclinic HfO₂(-111)", "note": "Its highest Hf, which is bonded to 6 O, lies 0.3 Å above that layer, and its highest atom of any kind 1.2 Å.", "r²SCAN": -1.65}, {"member": "fluorinated monoclinic HfO₂(-111), with 18.3 F per nm²", "note": "Its highest Hf, which is bonded to 3 O and 5 F, lies 0.3 Å above that layer, and its highest atom of any kind 2.1 Å.", "r²SCAN": -1.74}]}, {"quantity": "the greatest kinetic energy of any of the slab's atoms, in eV", "methods_and_checks": ["Each value is from one trajectory of a neutral atom into a slab at rest, by Born–Oppenheimer dynamics in VASP in the functional that is named. It hasn't been checked against measurements."], "members": [{"member": "bare monoclinic HfO₂(-111)", "r²SCAN": 33.7}, {"member": "fluorinated monoclinic HfO₂(-111), with 18.3 F per nm²", "r²SCAN": 19.83}]}, {"quantity": "the potential energy at the step with the greatest force on the projectile, in eV", "methods_and_checks": ["Single points in VASP on structures from one r²SCAN trajectory for each member, counted from the slab at rest and the projectile far away. All the methods share those structures, and what an impact leaves is partly chance, so their agreement doesn't make a jump between members a trend. No such energy has been checked against a measurement."], "members": [{"member": "bare monoclinic HfO₂(-111)", "r²SCAN": 35.7, "r²SCAN+rVV10": 35.48, "PBEsol": 34.59, "RPBE": 36.62}, {"member": "fluorinated monoclinic HfO₂(-111), with 18.3 F per nm²", "r²SCAN": 19.23, "r²SCAN+rVV10": 18.93, "PBEsol": 18.19, "RPBE": 20.25}], "agreement": {"margin": 0.2, "all methods": {"on_each_member's_sign": {"agree": 2, "disagree": 0}, "on_each_pair's_order": {"agree": 1, "disagree": 0}}, "r²SCAN+rVV10 against r²SCAN": {"on_each_member's_sign": {"agree": 2, "disagree": 0}, "on_each_pair's_order": {"agree": 1, "disagree": 0}, "mean_difference": -0.26, "mean_absolute_difference_as_percent_of_the_mean_size": 0.9, "mean_absolute_difference_in_changes_between_members_as_percent_of_their_mean_size": 0.5}, "PBEsol against r²SCAN": {"on_each_member's_sign": {"agree": 2, "disagree": 0}, "on_each_pair's_order": {"agree": 1, "disagree": 0}, "mean_difference": -1.07, "mean_absolute_difference_as_percent_of_the_mean_size": 3.9, "mean_absolute_difference_in_changes_between_members_as_percent_of_their_mean_size": 0.4}, "RPBE against r²SCAN": {"on_each_member's_sign": {"agree": 2, "disagree": 0}, "on_each_pair's_order": {"agree": 1, "disagree": 0}, "mean_difference": 0.97, "mean_absolute_difference_as_percent_of_the_mean_size": 3.5, "mean_absolute_difference_in_changes_between_members_as_percent_of_their_mean_size": 0.6}}}]}